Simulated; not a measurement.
{"reaction": "Ru(cyclo[CHCHCHCHN])(EtCp) + C6H5OH → Ru(OC6H5)(cyclo[CHCHCHCHN]) + EtCpH", "site": "C6H5OH stands for a phenolic hydroxyl. The surface is an oxidised carbon mask, or a resist.", "what": "Exchange. It breaks Ru–C and H–O, and makes Ru–O and H–C.", "abbreviations": {"EtCpH": "1-ethylcyclopentadiene, C7H10", "EtCp": "ethylcyclopentadienyl, C7H9"}, "about": "In area-selective deposition, unwanted growth often starts at a few sites or flaws of the surface that should stay bare. This is one first reaction at such a site, of a precursor, a fragment of one, an inhibitor, a co-reactant or a by-product. The second reactant is a small molecule that stands for one site of a surface, and its other groups only cap the bonds that would go on into the solid. It's free in the gas, so it lacks the solid's stiffness, crowding and neighbouring sites, and a cap that bends round and binds can set a value or a trend. Each molecule is taken as a monomer, though some dimerise, as many of Al's do. The entropies and rates are those of two free molecules, so they don't give a chance of sticking to a surface. The reaction was listed by rule, so the same pair may react faster in another way, and its molecules may never have been made. A complex may be held by a cap, and needn't be the lowest. Formulas show which atoms were joined at the start, and no multiple bonds.", "method": {"program": "PySCF 2.15.1, in Gaussian basis sets with density fitting. Elements beyond Kr have scalar-relativistic core potentials, and lighter ones no relativity.", "search": "The learned potential OrbMol-v2 searched each molecule's shapes, conformers and spins. It sought the path from random guesses with the bonds half made, and by drawing the free molecules together, and followed each saddle down on both sides. Isomers of one complex are taken to interconvert freely.", "structures": "The lowest few forms of each molecule and the lowest path's saddles were relaxed in ωB97X-D3(BJ), in def2-TZVP with def2-SVP on C and H. So were that path's intermediates, and the reactants' complex and the deepest one where the potential binds them by over 34 kJ/mol, in one whole spin. That functional also gave the harmonic vibrations (by finite differences), the dipoles, the Mayer bond orders and the Hirshfeld charges, whose free atoms are spherical, spin-restricted Hartree–Fock ones.", "energies": "Single points on those structures in def2-TZVPD, with no counterpoise correction. ωB97M-V is the main method, and each molecule has the spin that is lowest in it. Open shells are unrestricted, and so is a singlet saddle, pair's complex or molecule with a partly filled d shell, where ωB97X-D3(BJ) finds that lower. Those states were tested for stability only in that functional, from which the others start. The d⁰ molecules of Cr, Ru and Os were tested too, unless a doubt says otherwise, but are taken as open shells only where all four functionals prefer that by 8 kJ/mol or more, since exact exchange favours it. Other singlet molecules are restricted and untested. r²SCAN has no exact exchange, and usually puts barriers too low. Spin–orbit coupling is left out, but for the levels of free O, OH and halogen atoms, which are from separate first-order PBE0 runs in our DFT code.", "thermal_terms": "Ideal gases at 1 bar, of rigid rotors with unscaled harmonic vibrations, each in one conformer. The entropy of modes under about 100 cm⁻¹ is damped by Grimme's formula. All the methods share these terms.", "rates": "Transition-state theory from the free reactants over each saddle, with Eckart's tunnelling. That is in series with their meeting, as hard spheres 5 Å across, and with the products' parting, by detailed balance with such a meeting (or for a single product, with its falling apart at kT/h). They're forward rates, in the limit of high pressure, with any complex in a steady state. An error of 10 kJ/mol changes one eightfold at 300 °C. The shared entropies' error can be tenfold too, and isn't in the spread."}, "known_errors": ["Against measurements on small molecules, ωB97M-V missed three of our five marks. Its reaction enthalpies are off by 7 kJ/mol on average (8%) in 27 cases with no transition metal, which passed, and by 20 (24%) in 14 with one, which missed. Its 16 rates of abstraction are off threefold on average, which passed. Its 12 other rates are off twentyfold, and their changes between like cases by 106%, which missed. The worst are its only two of transition metals: Ti(NMe2)4 with NH3 is ten million times too slow, for no known reason, and Fe(CO)4 with H2, which changes spin, 20,000 times too fast. Its 20 activation energies are off by 7 kJ/mol (42%), which missed. In that order CCSD(T), which lacks that Ti case, is off by 6%, 16%, elevenfold, eightfold and 21%. Four more cases have no calculated rate. Nearly all the rates are of silanes and germanes, and none is of Mo, W, Ru, Rh or Ir, nor of an exchange between centres, a silylation, an addition to an oxo or a transfer of O.", "In 47 random cases with a rate, most of them small, a separate search from other random starts gave one over ten times higher in 1 (2%), by 300,000 times, and over ten times lower in 2.", "DFT refines only the potential's lowest saddle for a stage, unless that fails. ", "No site's model was checked against a measurement on a surface. So a small difference between two sites may be chance."], "molecules": {"Ru(cyclo[CHCHCHCHN])(EtCp)": {"spin": "singlet", "reacting_bonds": ["Ru–C 2.16 Å, order 0.53; summed over that group's 5 donor atoms, 2.51"], "charges_e": ["Ru +0.31"], "dipole_D": 1.69, "symmetry_number": 1}, "C6H5OH": {"spin": "singlet", "reacting_bonds": ["H–O 0.96 Å, order 0.96"], "dipole_D": 1.35, "symmetry_number": 1}, "Ru(OC6H5)(cyclo[CHCHCHCHN])": {"spin": "singlet", "reacting_bonds": ["Ru–O 2.01 Å, order 0.62"], "charges_e": ["Ru +0.35"], "dipole_D": 1.27, "symmetry_number": 1}, "EtCpH": {"spin": "singlet", "reacting_bonds": ["H–C 1.11 Å, order 0.92"], "dipole_D": 0.76, "symmetry_number": 1}}, "reaction_enthalpy_at_298_K_kJ_mol": {"ωB97M-V": 235.9, "PW6B95-D3(BJ)": 234.1, "PBE0-D3(BJ)": 233.4, "r²SCAN-D4": 215.7, "range": "20.2 kJ/mol, 9% of their mean size", "signs": "agree"}, "of_which_zero_point_kJ_mol": -7.7, "reaction_entropy_at_298_K_J_mol_K": 17.6, "ωB97M-V_reaction_free_energy_at_1_bar_kJ_mol": {"100 °C": 229.7, "200 °C": 228.4, "300 °C": 227.3, "400 °C": 226.2}, "paths": [{"whole_spin": "singlet", "tries": 248, "path": "The lowest found. A lower one may exist.", "stages": [{"saddle_between": "the reactants' complex and the products' complex, by descents on the potential, whose saddle is like this one", "imaginary_mode_cm-1": "1262i", "enthalpy_over_the_free_reactants_at_298_K_kJ_mol": {"ωB97M-V": 184.2, "PW6B95-D3(BJ)": 185.2, "PBE0-D3(BJ)": 172.9, "r²SCAN-D4": 151.3, "range": "33.9 kJ/mol, 20% of their mean size", "signs": "agree"}, "of_which_zero_point_kJ_mol": -12.8, "entropy_at_298_K_J_mol_K": -186.6, "parting": ["Ru–C 2.17 Å, order 0.47; summed over that group's 5 donor atoms, 1.34", "H–O 1.24 Å, order 0.38"], "forming": ["Ru–O 2.10 Å, order 0.38", "H–C 1.34 Å, order 0.52"], "charge_on_the_first_reactants_atoms_e": 0.13, "structure_Å": "Ru 0.00 0.00 0.00; C -3.22 1.14 3.24; H -3.50 0.63 2.31; H -3.29 2.23 3.07; H -3.96 0.88 4.01; C -1.82 0.73 3.69; H -1.57 1.24 4.64; H -1.80 -0.35 3.91; C -0.72 1.05 2.71; C 0.64 0.61 2.86; H 1.12 0.42 3.82; C 1.36 1.14 1.68; H 2.44 1.11 1.55; C 0.47 1.91 0.92; H 0.71 2.59 0.10; C -0.85 1.73 1.49; H -1.76 2.19 1.12; C 0.71 -1.20 -1.60; H 1.45 -2.00 -1.51; C -0.72 -1.32 -1.55; H -1.30 -2.22 -1.38; C -1.22 0.00 -1.73; H -2.26 0.32 -1.76; N -0.20 0.92 -1.93; C 0.97 0.19 -1.83; H 1.94 0.68 -1.96; O 0.08 -1.45 1.51; H 0.38 -0.62 2.40; C -0.97 -2.25 1.85; C -0.73 -3.36 2.66; H 0.29 -3.58 2.97; C -1.79 -4.18 3.05; H -1.59 -5.05 3.69; C -3.10 -3.90 2.64; H -3.93 -4.54 2.95; C -3.33 -2.79 1.83; H -4.35 -2.56 1.50; C -2.28 -1.96 1.43; H -2.46 -1.08 0.81"}], "lowest_complexes_found": [{"what": "the reactants' complex", "enthalpy_over_the_free_reactants_at_298_K_kJ_mol": {"ωB97M-V": -52.2, "PW6B95-D3(BJ)": -50.4, "PBE0-D3(BJ)": -53.4, "r²SCAN-D4": -51.8, "range": "3.0 kJ/mol, 6% of their mean size", "signs": "agree"}, "entropy_at_298_K_J_mol_K": -184.1, "parting": ["Ru–C 2.15 Å, order 0.54; summed over that group's 5 donor atoms, 2.54", "H–O 0.99 Å, order 0.95"], "forming": ["Ru–O 4.30 Å, order 0.00", "H–C 4.39 Å, order 0.00"], "charge_on_the_first_reactants_atoms_e": 0.1}]}], "rates": {"°C": [100, 200, 300, 400], "log10_rate_constant_cm3_per_molecule_and_s": {"ωB97M-V": [-42.2, -36.6, -33.0, -30.4], "PW6B95-D3(BJ)": [-42.3, -36.7, -33.0, -30.5], "PBE0-D3(BJ)": [-41.4, -35.4, -31.9, -29.5], "r²SCAN-D4": [-38.9, -33.1, -30.0, -27.8], "range": [3.4, 3.6, 3.0, 2.7]}, "ωB97M-V_log10_chance_per_collision": [-32.7, -27.1, -23.5, -20.9], "ωB97M-V_limited_at_300_°C_by": "a saddle", "ωB97M-V_tunnelling_factor_at_the_highest_saddle": [1.0, 1.0, 1.0, 1.0]}, "doubts": ["Some of these results are doubtful; see the notes after them."], "notes_on_the_results": {"doubts": ["In the product the new group has bent back and binds the metal again (Ru–C 2.27 Å, order 0.21; Ru–C 2.28 Å, order 0.37), which lowers its enthalpy and entropy. A surface may not allow that, unless it's by a neighbouring group of the site itself.", "On the potential the singlet saddle's descent towards the reactants stops in a strained form, about 163 kJ/mol over them. The way between the two wasn't sought, so the barrier may be higher."]}, "run_times": ["search over shapes, conformers and spins, with the learned potential OrbMol-v2 (26 atoms): 200 s on 16 vCPUs (AMD EPYC).", "ωB97X-D3(BJ) relaxations and vibrations, and single points in four functionals, in PySCF, 2 runs (22 to 26 atoms): 3,510 to 8,035 s each on 8 vCPUs (AMD EPYC, Intel Xeon).", "search over shapes, conformers and spins, with the learned potential OrbMol-v2, 3 runs (13 to 22 atoms): 37 to 131 s each on 4 vCPUs (AMD EPYC).", "ωB97X-D3(BJ) relaxations and vibrations, and single points in four functionals, in PySCF, 2 runs (13 to 17 atoms): 454 to 633 s each on 4 vCPUs (AMD EPYC, Intel Xeon).", "search for a reaction's path, with the learned potential OrbMol-v2, 2 runs (39 atoms): 5,736 to 6,191 s each on 16 vCPUs (AMD EPYC).", "ωB97X-D3(BJ) saddle search and vibrations, and single points in four functionals, in PySCF (39 atoms): 6,176 s on 32 vCPUs (AMD EPYC).", "ωB97X-D3(BJ) relaxation of a complex, its vibrations, and single points in four functionals, in PySCF (39 atoms): 11,117 s on 32 vCPUs (AMD EPYC)."]}